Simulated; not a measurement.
{"formula": "Zr5CAs3", "space_group": "P6_3/mcm", "property": "orbital make-up of the electronic states", "method": {"name": "r²SCAN, with Löwdin's projections of the states", "program": "our DFT code", "known_error": "In our tests on 61 crystals, our DFT code and VASP agreed within 0.05 eV on a centre and 1 point on a share nine times in ten, but another choice of orbitals often changes a share by 10 to 60% of itself, and typically moves a centre by 0.1 eV, or by 0.3 for an early metal's d and 0.7 for a metal's p."}, "notes": ["Our DFT code projects the states on free atoms' orbitals, made orthogonal by Löwdin's method, and our own script averages over energy, so counts and shares are approximate.", "A shell's centre is the mean energy of the middle 80% of its filled states, over all its element's atoms, and its marks are the means around their 10% and 90% points. Its count includes its share of the bonds, so a formally empty shell has one too.", "Energies are from the Fermi level, and states are counted down to −17 eV. A shell may have gaps between its marks, so its centre is a mean and needn't be a level. Weight in a distant band can pull a mark far out, and the centre too.", "Densities of states are of both spins, and are converged to about 5%, except beside narrow peaks and in dips. Those at the Fermi level are averaged over about 0.1 eV, so beside a steep edge they take in its tail.", "The rest of the states lies in shells that aren't named, such as most elements' outer s, or in no orbital, as between the atoms. Most metals' empty p shells aren't projected on, so their neighbours' counts and shares take in part of that weight."], "values": {"filled_shells": {"Zr 4d": {"electrons_per_atom": 3.1, "centre_eV": -2.84, "lower_mark_eV": null, "upper_mark_eV": -0.6}, "C 2p": {"electrons_per_atom": 3.3, "centre_eV": -3.34, "lower_mark_eV": -5.1, "upper_mark_eV": -1.6}, "As 4s": {"electrons_per_atom": 1.5, "centre_eV": -12.13, "lower_mark_eV": -12.9, "upper_mark_eV": -10.0}, "As 4p": {"electrons_per_atom": 3.7, "centre_eV": -4.29, "lower_mark_eV": -5.9, "upper_mark_eV": -2.5}}, "states_at_the_fermi_level_per_eV_per_atom": 0.56, "mean_states_per_eV_per_atom_in_ranges_from_the_fermi_level": {"−1.5 to 0 eV": 0.46, "−0.3 to 0 eV": 0.44, "0 to 0.3 eV": 0.62, "0 to 1.5 eV": 0.5}, "shares_at_the_fermi_level_percent": {"Zr 4d": 80, "As 4p": 8, "C 2p": 4, "As 4s": 1, "the rest": 8}, "states_at_the_fermi_level_per_eV_per_atom_of_its_element": {"Zr 4d": 0.8, "C 2p": 0.18, "As 4s": 0.023, "As 4p": 0.13}}, "structure": {"cell": {"a": 7.947, "c": 5.732}, "sites": [["Zr", "4d", "1/3", "2/3", 0], ["Zr", "6g", 0.232, 0, 0.25], ["C", "2b", 0, 0, 0], ["As", "6g", 0.5974, 0, 0.25]], "relaxed_in": "r²SCAN", "starting_structure": "a guess, made by putting other elements into another crystal's structure, and relaxing or resizing it with learned potentials"}, "ground_state": {"method": "r²SCAN", "program": "our DFT code", "energy_above_hull_meV_per_atom": 56, "magnetic_order": "none"}, "notes_on_the_results": {"notes": ["Part of Zr 4d lies far down, among the s bands, which pull its lower mark down to −7.7 eV, so that isn't given as a value.", "Within 1.5 eV of the Fermi level the density of states, per eV and atom and averaged over about 0.1 eV, is highest (0.71) at −0.95 eV. It stays above half of that from −1.63 to −0.63 eV, which reaches beyond those 1.5 eV. Within 1.5 eV of the Fermi level it is lowest (0.25) at −0.45 eV."]}, "run_times": {"this_property": ["Our DFT code, r²SCAN single point with density of states (18 atoms, 150 k-points, 1,200-point k-mesh for the density of states): 27 s on 16 vCPUs (AMD EPYC)."]}}